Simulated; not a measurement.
{"material": "P2₁/m HfS₃(001) on P-4m2 InGaSb₂(112) [zincblende (110)]", "family": "junctions of semiconductors and insulators", "design": {"substrate": "InGaSb2", "film": "HfS3", "fit": 1}, "method": "One abrupt interface between two stoichiometric slabs in vacuum, at 0 K, with the film strained to the substrate. Indices are on the axes of each space group's standard setting. Each crystal was relaxed beforehand in r²SCAN+rVV10 in VASP. The learned potential PET-MAD ranked its faces and endings, and with D3 chose the arrangement, and but for magnetic metals and some other magnets set the film's thinning and inner displacements and each slab's far face, which DFT holds as they are. r²SCAN+rVV10 in our DFT code (PAW, 480 eV, dipole correction) relaxed up to 6 Å on each side of the interface, and the same atoms of each slab alone, for up to three pairs of endings. The values are those of the pair with the highest work of separation less the cost of its two cuts, which is the potential's less what the bare slabs gain in DFT. Band edges are those of the unstrained bulk crystals in HSE06, plus any spin–orbit shift from r²SCAN in VASP, lined up by the atoms' potentials in each slab's middle, and followed to the interface along any field there.", "check_against_measurements": {"summary": "The valence offsets were compared with published measurements on 103 pairs, whatever face was measured, and the conduction offsets on 40, many of them derived from measured gaps. They were 0.91 and 0.93 eV off (root mean square). Half of the valence offsets were within 0.38 eV, but 19 missed by over 1 eV, and the worst by 3.9 eV. Sorted afterwards, those with a face that is said to be made neutral by a partly filled plane, or with a warning of a field, did no better than predicting no change, and those with a gap of over 6 eV were about 1.2 eV off. The work and the dipole are unchecked. About a fifth of the library was added after this comparison: most of its magnets, ordered alloys and semimetals, every crystal of over 24 atoms, and those with Pr, Nd or a noble gas.", "properties": {"valence offset": {"bar": "missed, with a mean error in a change of 0.92 eV, against a bar of 0.35 and 1.76 for predicting no change", "least_change_taken_as_resolved": "0.95 eV"}, "conduction offset": {"bar": "missed, with a mean error in a change of 0.70 eV, against a bar of 0.35 and 1.42 for predicting no change", "least_change_taken_as_resolved": "0.95 eV"}}}, "warnings": ["InGaSb₂ is a small ordered cell, which stands for a crystal whose mixed atoms are usually disordered. Its gap and band edges may differ from a random one's by a few tenths of an eV.", "Nothing tests how far the two crystals would react in time, or whether this interface could be grown. Other faces, endings or oxygen contents can give very different values."], "caution": "Some of these results are doubtful; see the notes after them.", "substrate": {"formula": "InGaSb2", "space_group": "P-4m2", "lattice_lengths_A": [4.445, 4.445, 6.388], "face": "(112)", "cells_in_the_ending": 1, "outer_planes_before_relaxing": "InGaSb₂, InGaSb₂ at 2.3 Å", "on_the_relaxed_bare_face": "each element's outermost atom lies at a depth of 0.0 Å for Sb, 0.8 Å for In and 0.9 Å for Ga", "hse06_gap_eV": 0.11, "r2scan_rvv10_gap_without_spin_orbit_coupling_eV": 0.06, "spin_orbit_coupling_included": true, "bare_ionisation_energy_eV": 4.49, "bare_electron_affinity_eV": 4.38}, "film": {"formula": "HfS3", "space_group": "P2_1/m", "lattice_lengths_A": [5.096, 3.591, 8.996], "face": "(001)", "cells_in_the_ending": 1, "outer_planes_before_relaxing": "S₂, Hf at 1.6 Å, S at 2.5 Å", "on_the_relaxed_bare_face": "each element's outermost atom lies at a depth of 0.0 Å for S and 1.5 Å for Hf", "note": "The lattice lengths are the unstrained crystal's, and the bare levels the strained film's.", "hse06_gap_eV": 1.94, "r2scan_rvv10_gap_without_spin_orbit_coupling_eV": 1.41, "spin_orbit_coupling_included": true, "bare_ionisation_energy_eV": 6.59, "bare_electron_affinity_eV": 4.65}, "fit": "3 cells of HfS₃(001) on 1 of InGaSb₂(112), with [1-10] along [1-10], in 56.3 Å² and 112 atoms; the film is strained by +1.8% and +0.8% in the plane and −0.5% along its normal", "values": {"valence_offset_eV": -2.0, "conduction_offset_eV": -0.18, "work_of_separation_J_per_m2": 0.23, "shortest_distance_across_A": 3.6, "interface_dipole_eV": 0.09, "alignment": "a broken gap (type III), with the lower conduction edge in HfS₃ and the higher valence edge in InGaSb₂"}, "standard_errors": {"valence_offset_eV": 0.2, "conduction_offset_eV": 0.2, "interface_dipole_eV": 0.2}, "definitions": {"valence_offset_eV": "The film's valence edge less the substrate's.", "conduction_offset_eV": "The film's conduction edge less the substrate's.", "work_of_separation_J_per_m2": "The energy to part the interface into two relaxed slabs, with the film still strained.", "shortest_distance_across_A": "The shortest distance between an atom of the substrate and one of the film.", "interface_dipole_eV": "How far joining raises the film's levels against the substrate's, from where a common vacuum level puts them.", "standard_errors": "Rough allowances for tied endings, a field in a slab, charge in r²SCAN's bands or a semimetal's gap on the k-mesh. They aren't statistical, and leave out the method's own error."}, "search": ["the learned potential PET-MAD, with D3's dispersion, relaxed 32 placings, and has a work of separation of 0.23 J/m² for this one", "InGaSb₂ ends, before relaxing and in one cell of its face, in InGaSb₂, InGaSb₂ at 2.3 Å", "HfS₃ ends, before relaxing and in one cell of its face, in S₂, Hf at 1.6 Å, S at 2.5 Å", "InGaSb₂'s indices are on its ordered cell's axes, and its (112) is the (110) face of its parent zincblende"], "other_endings": [], "bonding": "shortest distance across 3.60 Å (S–Sb, the film's atom first); contacts within 1.17 times their covalent radii and 0.7 Å of both atoms' shortest: none", "structure": {"cell_A": [[6.286, 0.0, 0.0], [0.0, 8.962, 0.0], [0.0, 0.0, 60.48]], "symbols": "Sb In Ga Sb Sb In Ga Sb Sb In Ga Sb Sb In Ga Sb Sb In Ga Sb Sb In Ga Sb Sb In Ga Sb Sb In Ga Sb Sb In Ga Sb Sb In Ga Sb S S Hf S S Hf S S S S Hf S S Hf S S S S Hf S S Hf S S S S Hf S S Hf S S S S Hf S S Hf S S S S Hf S S Hf S S S S Hf S S Hf S S S S Hf S S Hf S S S S Hf S S Hf S S", "substrate_atoms": 40, "positions_from_the_learned_potential_A": [[1.5, 8.56, 6.57], [2.68, 1.99, 7.41], [2.7, 6.4, 7.47], [1.28, 4.32, 6.72], [4.77, 6.37, 9.09], [0.08, 8.69, 9.04], [0.04, 4.2, 9.09], [4.76, 2.04, 9.25], [1.57, 4.15, 11.3], [3.14, 6.47, 11.38], [3.14, 1.99, 11.38], [1.57, 8.79, 11.46], [4.71, 1.94, 13.54], [0.0, 4.26, 13.62], [0.0, 8.74, 13.62], [4.71, 6.58, 13.7], [1.57, 8.7, 15.78], [3.14, 2.06, 15.86], [3.14, 6.54, 15.86], [1.57, 4.38, 15.94], [4.71, 6.5, 18.02], [0.0, 8.82, 18.1], [0.0, 4.34, 18.1], [4.71, 2.17, 18.18], [1.57, 4.29, 20.26], [3.14, 6.61, 20.34], [3.14, 2.13, 20.34], [1.57, 8.93, 20.42], [4.67, 2.06, 22.53], [6.26, 4.37, 22.56], [6.28, 8.88, 22.57], [4.71, 6.71, 22.65], [1.61, 8.82, 24.7], [3.21, 2.17, 24.97], [3.18, 6.66, 24.87], [1.62, 4.48, 24.84], [4.43, 6.56, 27.22], [5.84, 8.88, 26.59], [5.85, 4.46, 26.48], [4.63, 2.31, 27.41], [3.39, 7.43, 53.9], [0.89, 0.25, 53.91], [1.1, 2.34, 52.37], [3.2, 0.84, 51.48], [0.05, 0.84, 50.54], [2.15, 8.31, 49.65], [2.35, 1.45, 48.12], [4.03, 0.24, 48.11], [0.18, 0.77, 45.05], [1.86, 8.52, 45.06], [2.07, 1.65, 43.52], [4.17, 0.15, 42.62], [1.02, 0.16, 41.68], [3.12, 7.62, 40.78], [3.32, 0.76, 39.25], [0.81, 2.54, 39.24], [1.15, 0.08, 36.18], [2.83, 7.83, 36.19], [3.04, 0.96, 34.65], [0.95, 2.45, 33.76], [1.99, 8.43, 32.81], [6.18, 0.97, 31.93], [4.28, 0.07, 30.4], [1.77, 1.87, 30.36], [5.49, 1.45, 53.9], [2.99, 3.24, 53.91], [3.19, 5.33, 52.37], [5.29, 3.83, 51.48], [2.15, 3.83, 50.54], [4.24, 2.34, 49.65], [4.44, 4.44, 48.12], [6.13, 3.23, 48.11], [2.27, 3.76, 45.05], [3.96, 2.54, 45.06], [4.17, 4.64, 43.52], [6.26, 3.14, 42.62], [3.12, 3.14, 41.68], [5.21, 1.65, 40.78], [5.41, 3.75, 39.25], [2.91, 5.53, 39.24], [3.24, 3.07, 36.18], [4.93, 1.85, 36.19], [5.13, 3.95, 34.65], [3.04, 5.45, 33.76], [4.09, 2.45, 32.82], [1.99, 3.95, 31.94], [0.09, 3.08, 30.42], [3.88, 4.83, 30.4], [1.3, 4.44, 53.9], [5.08, 6.23, 53.91], [5.29, 8.32, 52.37], [1.1, 6.82, 51.48], [4.24, 6.82, 50.54], [0.05, 5.33, 49.65], [0.25, 7.43, 48.12], [1.94, 6.22, 48.11], [4.37, 6.75, 45.05], [6.05, 5.53, 45.06], [6.26, 7.63, 43.52], [2.07, 6.13, 42.62], [5.21, 6.13, 41.68], [1.02, 4.64, 40.78], [1.22, 6.74, 39.25], [5.0, 8.52, 39.24], [5.34, 6.05, 36.18], [0.74, 4.84, 36.19], [0.94, 6.94, 34.65], [5.14, 8.43, 33.75], [6.18, 5.44, 32.82], [4.08, 6.93, 31.93], [2.19, 6.03, 30.38], [5.98, 7.85, 30.37]], "relaxed_positions_A": [[1.5, 8.56, 6.57], [2.68, 1.99, 7.41], [2.7, 6.4, 7.47], [1.28, 4.32, 6.72], [4.77, 6.37, 9.09], [0.08, 8.69, 9.04], [0.04, 4.2, 9.09], [4.76, 2.04, 9.25], [1.57, 4.15, 11.3], [3.14, 6.47, 11.38], [3.14, 1.99, 11.38], [1.57, 8.79, 11.46], [4.71, 1.94, 13.54], [0.0, 4.26, 13.62], [0.0, 8.74, 13.62], [4.71, 6.58, 13.7], [1.57, 8.7, 15.78], [3.14, 2.06, 15.86], [3.14, 6.54, 15.86], [1.57, 4.38, 15.94], [4.71, 6.5, 18.02], [0.0, 8.82, 18.1], [0.0, 4.34, 18.1], [4.71, 2.17, 18.18], [1.57, 4.29, 20.26], [3.14, 6.61, 20.34], [3.14, 2.13, 20.34], [1.57, 8.93, 20.42], [4.67, 2.06, 22.53], [6.27, 4.37, 22.56], [6.28, 8.89, 22.56], [4.73, 6.71, 22.65], [1.58, 8.81, 24.72], [3.2, 2.15, 24.94], [3.17, 6.67, 24.83], [1.62, 4.49, 24.84], [4.4, 6.55, 27.19], [5.83, 8.88, 26.61], [5.86, 4.47, 26.47], [4.61, 2.33, 27.39], [3.39, 7.42, 53.94], [0.89, 0.25, 53.95], [1.1, 2.34, 52.41], [3.2, 0.84, 51.52], [0.05, 0.84, 50.58], [2.15, 8.31, 49.69], [2.35, 1.45, 48.16], [4.04, 0.24, 48.14], [0.18, 0.77, 45.09], [1.86, 8.52, 45.09], [2.07, 1.65, 43.56], [4.17, 0.15, 42.66], [1.02, 0.16, 41.72], [3.12, 7.62, 40.82], [3.32, 0.76, 39.29], [0.81, 2.54, 39.27], [1.15, 0.08, 36.22], [2.83, 7.83, 36.22], [3.04, 0.96, 34.69], [0.95, 2.45, 33.79], [1.99, 8.43, 32.84], [6.18, 0.97, 31.95], [4.27, 0.06, 30.42], [1.78, 1.86, 30.38], [5.49, 1.45, 53.94], [2.99, 3.24, 53.95], [3.19, 5.33, 52.41], [5.29, 3.83, 51.52], [2.15, 3.83, 50.58], [4.24, 2.34, 49.69], [4.44, 4.44, 48.16], [6.13, 3.23, 48.14], [2.27, 3.76, 45.09], [3.96, 2.54, 45.09], [4.17, 4.64, 43.56], [6.26, 3.14, 42.66], [3.12, 3.14, 41.72], [5.21, 1.65, 40.82], [5.41, 3.75, 39.29], [2.91, 5.53, 39.27], [3.24, 3.07, 36.22], [4.93, 1.85, 36.22], [5.14, 3.95, 34.69], [3.04, 5.44, 33.79], [4.09, 2.45, 32.84], [2.0, 3.95, 31.95], [0.09, 3.07, 30.44], [3.9, 4.84, 30.43], [1.3, 4.44, 53.94], [5.08, 6.22, 53.95], [5.29, 8.32, 52.41], [1.1, 6.82, 51.52], [4.24, 6.82, 50.58], [0.05, 5.33, 49.69], [0.25, 7.43, 48.16], [1.94, 6.22, 48.14], [4.37, 6.74, 45.09], [6.05, 5.53, 45.09], [6.26, 7.63, 43.56], [2.07, 6.13, 42.66], [5.22, 6.13, 41.72], [1.02, 4.64, 40.82], [1.22, 6.74, 39.29], [5.0, 8.51, 39.27], [5.34, 6.05, 36.22], [0.74, 4.84, 36.22], [0.95, 6.93, 34.69], [5.14, 8.43, 33.79], [6.19, 5.44, 32.85], [4.09, 6.93, 31.95], [2.19, 6.03, 30.4], [5.98, 7.85, 30.39]], "largest_force_eV_per_A": 0.019}, "notes_on_the_results": {"warnings": ["r²SCAN inverts InGaSb₂'s bands, at least with spin–orbit coupling, so its shifts are those of its p and s levels at Γ, which were told apart once beforehand. Its edges are less sure for that.", "In r²SCAN's narrower gaps the two crystals' bands overlap, so charge that passes between them may make the offsets too small."]}, "run_times": ["structure search with the learned potential PET-MAD and D3 (112 atoms): 136 s on 16 vCPUs (Intel Xeon).", "r²SCAN+rVV10 potentials and edges of a bulk crystal in our DFT code, 2 runs (4 to 8 atoms): 4 to 7 s each on 16 vCPUs (AMD EPYC, Intel Xeon).", "HSE06 band edges of a bulk crystal in our DFT code, 2 runs (4 to 8 atoms): 6 to 13 s each on 16 vCPUs (AMD EPYC, Intel Xeon).", "r²SCAN+rVV10 relaxation of a slab in our DFT code, 3 runs (40 to 112 atoms): 56 to 211 s each on 16 vCPUs (Intel Xeon).", "r²SCAN+rVV10 single point of a slab in our DFT code, 3 runs (40 to 112 atoms): 60 to 333 s each on 16 vCPUs (Intel Xeon)."]}